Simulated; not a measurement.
{"material": "Pm-3m Rb₃AuO(110) on P2₁/m HfSe₃(001)", "family": "junctions of semiconductors and insulators", "design": {"substrate": "HfSe3", "film": "Rb3AuO", "fit": 1}, "method": "One abrupt interface between two stoichiometric slabs in vacuum, at 0 K, with the film strained to the substrate. Indices are on the axes of each space group's standard setting. Each crystal was relaxed beforehand in r²SCAN+rVV10 in VASP. The learned potential PET-MAD ranked its faces and endings, and with D3 chose the arrangement, and but for magnetic metals and some other magnets set the film's thinning and inner displacements and each slab's far face, which DFT holds as they are. r²SCAN+rVV10 in our DFT code (PAW, 480 eV, dipole correction) relaxed up to 6 Å on each side of the interface, and the same atoms of each slab alone, for up to three pairs of endings. The values are those of the pair with the highest work of separation less the cost of its two cuts, which is the potential's less what the bare slabs gain in DFT. Band edges are those of the unstrained bulk crystals in HSE06, plus any spin–orbit shift from r²SCAN in VASP, lined up by the atoms' potentials in each slab's middle, and followed to the interface along any field there.", "check_against_measurements": {"summary": "The valence offsets were compared with published measurements on 103 pairs, whatever face was measured, and the conduction offsets on 40, many of them derived from measured gaps. They were 0.91 and 0.93 eV off (root mean square). Half of the valence offsets were within 0.38 eV, but 19 missed by over 1 eV, and the worst by 3.9 eV. Sorted afterwards, those with a face that is said to be made neutral by a partly filled plane, or with a warning of a field, did no better than predicting no change, and those with a gap of over 6 eV were about 1.2 eV off. The work and the dipole are unchecked. About a fifth of the library was added after this comparison: most of its magnets, ordered alloys and semimetals, every crystal of over 24 atoms, and those with Pr, Nd or a noble gas.", "properties": {"valence offset": {"bar": "missed, with a mean error in a change of 0.92 eV, against a bar of 0.35 and 1.76 for predicting no change", "least_change_taken_as_resolved": "0.95 eV"}, "conduction offset": {"bar": "missed, with a mean error in a change of 0.70 eV, against a bar of 0.35 and 1.42 for predicting no change", "least_change_taken_as_resolved": "0.95 eV"}}}, "warnings": ["Nothing tests how far the two crystals would react in time, or whether this interface could be grown. Other faces, endings or oxygen contents can give very different values."], "caution": "Some of these results are doubtful; see the notes after them.", "substrate": {"formula": "HfSe3", "space_group": "P2_1/m", "lattice_lengths_A": [5.377, 3.723, 9.495], "face": "(001)", "cells_in_the_ending": 1, "outer_planes_before_relaxing": "Se₂, Hf at 1.6 Å, Se at 2.6 Å", "on_the_relaxed_bare_face": "each element's outermost atom lies at a depth of 0.0 Å for Se and 1.6 Å for Hf", "hse06_gap_eV": 0.83, "r2scan_rvv10_gap_without_spin_orbit_coupling_eV": 0.45, "spin_orbit_coupling_included": true, "bare_ionisation_energy_eV": 5.65, "bare_electron_affinity_eV": 4.82}, "film": {"formula": "Rb3AuO", "space_group": "Pm-3m", "lattice_lengths_A": [5.462, 5.462, 5.462], "face": "(110)", "cells_in_the_ending": 1, "outer_planes_before_relaxing": "Rb, RbAuO at 1.9 Å (the cut goes through a plane of Rb₂, and leaves it partly filled, with Rb)", "on_the_relaxed_bare_face": "each element's outermost atom lies at a depth of 0.0 Å for Rb, 1.3 Å for O and 1.8 Å for Au", "note": "The lattice lengths are the unstrained crystal's, and the bare levels the strained film's.", "hse06_gap_eV": 0.97, "r2scan_rvv10_gap_without_spin_orbit_coupling_eV": 0.21, "spin_orbit_coupling_included": true, "bare_ionisation_energy_eV": 1.84, "bare_electron_affinity_eV": 0.86}, "fit": "1 cell of Rb₃AuO(110) on 2 of HfSe₃(001), with [001] along [100], in 40.0 Å² and 78 atoms; the film is strained by −1.6% and −3.6% in the plane and +2.5% along its normal", "values": {"valence_offset_eV": 0.16, "conduction_offset_eV": 0.3, "work_of_separation_J_per_m2": 0.55, "shortest_distance_across_A": 3.42, "interface_dipole_eV": -3.65, "alignment": "staggered (type II), with the lower conduction edge in HfSe₃ and the higher valence edge in Rb₃AuO"}, "standard_errors": {"valence_offset_eV": 0.2, "conduction_offset_eV": 0.2, "interface_dipole_eV": 0.2}, "definitions": {"valence_offset_eV": "The film's valence edge less the substrate's.", "conduction_offset_eV": "The film's conduction edge less the substrate's.", "work_of_separation_J_per_m2": "The energy to part the interface into two relaxed slabs, with the film still strained.", "shortest_distance_across_A": "The shortest distance between an atom of the substrate and one of the film.", "interface_dipole_eV": "How far joining raises the film's levels against the substrate's, from where a common vacuum level puts them.", "standard_errors": "Rough allowances for tied endings, a field in a slab, charge in r²SCAN's bands or a semimetal's gap on the k-mesh. They aren't statistical, and leave out the method's own error."}, "search": ["the learned potential PET-MAD, with D3's dispersion, relaxed 32 placings, and has a work of separation of 0.62 J/m² for this one", "HfSe₃ ends, before relaxing and in one cell of its face, in Se₂, Hf at 1.6 Å, Se at 2.6 Å", "Rb₃AuO ends, before relaxing and in one cell of its face, in Rb, RbAuO at 1.9 Å (the cut goes through a plane of Rb₂, and leaves it partly filled, with Rb)"], "other_endings": [], "bonding": "shortest distance across 3.42 Å (Rb–Se, the film's atom first); contacts within 1.17 times their covalent radii and 0.7 Å of both atoms' shortest: Rb–Se 15.0 per nm² at 3.42–3.68 Å", "structure": {"cell_A": [[0.0, 5.377, 0.0], [-7.446, 0.0, 0.0], [0.0, 0.0, 64.0]], "symbols": "Se Se Hf Se Se Hf Se Se Se Se Hf Se Se Hf Se Se Se Se Hf Se Se Hf Se Se Se Se Hf Se Se Hf Se Se Se Se Hf Se Se Hf Se Se Se Se Hf Se Se Hf Se Se Rb Rb Au O Rb Rb Rb Au O Rb Rb Rb Au O Rb Rb Rb Au O Rb Rb Rb Au O Rb Rb Rb Au O Rb", "substrate_atoms": 48, "positions_from_the_learned_potential_A": [[-2.79, 5.16, 6.83], [-2.8, 2.14, 6.85], [-0.93, 0.96, 8.45], [-0.93, 3.65, 9.44], [-2.79, 0.96, 10.42], [-2.79, 3.65, 11.41], [-0.93, 2.45, 13.01], [-0.93, 4.82, 13.04], [-2.79, 1.01, 16.25], [-2.79, 3.38, 16.28], [-0.93, 2.18, 17.88], [-0.93, 4.88, 18.86], [-2.79, 2.18, 19.85], [-2.79, 4.88, 20.83], [-0.93, 3.68, 22.42], [-0.93, 0.67, 22.46], [-2.79, 2.24, 25.67], [-2.79, 4.61, 25.7], [-0.93, 3.42, 27.3], [-0.93, 0.73, 28.31], [-2.78, 3.42, 29.26], [-2.82, 0.73, 30.28], [-0.92, 4.92, 31.89], [-0.92, 1.9, 31.91], [-6.51, 5.16, 6.83], [-6.52, 2.14, 6.85], [-4.66, 0.96, 8.45], [-4.65, 3.65, 9.44], [-6.52, 0.96, 10.42], [-6.52, 3.65, 11.41], [-4.65, 2.45, 13.01], [-4.65, 4.82, 13.04], [-6.52, 1.01, 16.25], [-6.52, 3.38, 16.28], [-4.65, 2.18, 17.88], [-4.65, 4.88, 18.86], [-6.52, 2.18, 19.85], [-6.52, 4.88, 20.83], [-4.65, 3.68, 22.42], [-4.65, 0.67, 22.46], [-6.52, 2.24, 25.67], [-6.52, 4.61, 25.7], [-4.65, 3.42, 27.3], [-4.65, 0.73, 28.28], [-6.53, 3.41, 29.25], [-6.48, 0.73, 30.27], [-4.66, 4.77, 31.8], [-4.66, 2.06, 31.8], [-6.79, 3.42, 57.17], [-2.03, 0.73, 55.94], [-5.61, 0.74, 55.32], [-1.43, 3.42, 55.76], [-3.58, 3.42, 53.9], [-7.42, 3.41, 53.46], [-5.3, 0.73, 51.74], [-1.57, 0.73, 51.74], [-5.3, 3.42, 51.74], [-7.16, 3.42, 49.76], [-3.43, 3.42, 49.76], [-1.57, 0.73, 47.78], [-5.3, 0.73, 47.78], [-1.57, 3.42, 47.78], [-3.43, 3.42, 45.8], [-7.16, 3.42, 45.8], [-5.3, 0.73, 43.82], [-1.57, 0.73, 43.82], [-5.3, 3.42, 43.82], [-7.16, 3.42, 41.84], [-3.43, 3.42, 41.84], [-1.57, 0.73, 39.86], [-5.3, 0.73, 39.86], [-1.57, 3.42, 39.86], [-3.67, 3.41, 38.04], [-7.3, 3.41, 37.61], [-5.83, 0.72, 35.06], [-1.87, 0.72, 36.39], [-5.23, 3.4, 35.86], [-2.99, 3.41, 34.47]], "relaxed_positions_A": [[-2.79, 5.16, 6.83], [-2.8, 2.14, 6.85], [-0.93, 0.96, 8.45], [-0.93, 3.65, 9.44], [-2.79, 0.96, 10.42], [-2.79, 3.65, 11.41], [-0.93, 2.45, 13.01], [-0.93, 4.82, 13.04], [-2.79, 1.01, 16.25], [-2.79, 3.38, 16.28], [-0.93, 2.18, 17.88], [-0.93, 4.88, 18.86], [-2.79, 2.18, 19.85], [-2.79, 4.88, 20.83], [-0.93, 3.68, 22.42], [-0.93, 0.67, 22.46], [-2.79, 2.24, 25.67], [-2.79, 4.61, 25.7], [-0.93, 3.42, 27.3], [-0.93, 0.73, 28.31], [-2.78, 3.42, 29.26], [-2.83, 0.73, 30.28], [-0.92, 4.91, 31.89], [-0.92, 1.91, 31.9], [-6.51, 5.16, 6.83], [-6.52, 2.14, 6.85], [-4.66, 0.96, 8.45], [-4.65, 3.65, 9.44], [-6.52, 0.96, 10.42], [-6.52, 3.65, 11.41], [-4.65, 2.45, 13.01], [-4.65, 4.82, 13.04], [-6.52, 1.01, 16.25], [-6.52, 3.38, 16.28], [-4.65, 2.18, 17.88], [-4.65, 4.88, 18.86], [-6.52, 2.18, 19.85], [-6.52, 4.88, 20.83], [-4.65, 3.68, 22.42], [-4.65, 0.67, 22.46], [-6.52, 2.24, 25.67], [-6.52, 4.61, 25.7], [-4.65, 3.42, 27.3], [-4.65, 0.73, 28.28], [-6.52, 3.41, 29.25], [-6.48, 0.73, 30.27], [-4.66, 4.79, 31.8], [-4.66, 2.04, 31.8], [-6.79, 3.42, 57.15], [-2.02, 0.73, 55.92], [-5.61, 0.74, 55.3], [-1.43, 3.41, 55.74], [-3.58, 3.42, 53.88], [-7.41, 3.41, 53.44], [-5.29, 0.73, 51.72], [-1.57, 0.73, 51.72], [-5.29, 3.41, 51.72], [-7.16, 3.41, 49.74], [-3.43, 3.41, 49.74], [-1.57, 0.73, 47.76], [-5.29, 0.73, 47.76], [-1.57, 3.41, 47.76], [-3.43, 3.41, 45.78], [-7.16, 3.41, 45.78], [-5.29, 0.73, 43.81], [-1.57, 0.73, 43.81], [-5.29, 3.41, 43.81], [-7.16, 3.41, 41.83], [-3.43, 3.41, 41.83], [-1.57, 0.73, 39.85], [-5.29, 0.73, 39.85], [-1.57, 3.41, 39.85], [-3.67, 3.41, 38.02], [-7.31, 3.41, 37.58], [-5.84, 0.72, 35.02], [-1.85, 0.72, 36.38], [-5.23, 3.41, 35.89], [-2.99, 3.41, 34.45]], "largest_force_eV_per_A": 0.044}, "notes_on_the_results": {"warnings": ["Rb₃AuO's bare levels, and so the dipole, are those of its partly filled plane, and may be far from a real surface's. So may the line-up, where the crystals hardly bond.", "In r²SCAN's narrower gaps the two crystals' bands overlap, so charge that passes between them may make the offsets too small."]}, "run_times": ["structure search with the learned potential PET-MAD and D3 (78 atoms): 151 s on 16 vCPUs (AMD EPYC).", "r²SCAN+rVV10 potentials and edges of a bulk crystal in our DFT code, 2 runs (5 to 8 atoms): 6 to 10 s each on 16 vCPUs (AMD EPYC, Intel Xeon).", "HSE06 band edges of a bulk crystal in our DFT code, 2 runs (5 to 8 atoms): 9 to 15 s each on 16 vCPUs (AMD EPYC).", "r²SCAN+rVV10 relaxation of a slab in our DFT code, 3 runs (30 to 78 atoms): 37 to 195 s each on 16 vCPUs (AMD EPYC).", "r²SCAN+rVV10 single point of a slab in our DFT code, 3 runs (30 to 78 atoms): 36 to 195 s each on 16 vCPUs (AMD EPYC)."]}